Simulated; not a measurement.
{"series": "Adsorption of SiHCl3 on β-Si₃N₄(0001)", "what_changes": "how the surface is ended", "about": "These values are gathered from the members' own records, and the series may have further members that aren't given here. A pair of members is compared in the methods that have both. The methods disagree on it if two put it in opposite orders, each by more than any stated margin, and it's otherwise too close to tell if one is within that margin. Signs are counted likewise. A percentage is null where the mean size is within the margin. Agreement between methods doesn't show that they're right.", "quantities": [{"quantity": "adsorption energy, in eV", "methods_and_checks": ["Plane-wave PAW DFT, with one adsorbate in a periodic slab's cell. A learned potential proposed the poses, r²SCAN+rVV10 relaxed the best, and the other functionals took its lowest structure, which they relaxed again on metals and left as it was elsewhere, so another form may be lower in them. Each value is for the lowest structure found in which the adsorbate stays whole, counted from the clean slab and the free adsorbate, and is negative for binding. A member that reacted in every start, or in effect in its lowest structure, is missing. Reactions weren't searched for and no barrier was calculated, so a member with no remark on a lower product may be only metastable too. Members can also differ in their cell, as each one's coverage shows, and unlike surfaces in their slab's thickness and in how fully they're ended."], "members": [{"member": "bare β-Si₃N₄(0001)", "note": "0.7 per nm²; Si bonded to the surface's N at 1.70 Å; counted from a metastable form of the clean slab; the search also met a lower product of a reaction, at -3.94 eV in r²SCAN+rVV10; its class is unchecked against measurements", "r²SCAN+rVV10": -3.24, "rev-vdW-DF2": -2.92, "RPBE-D3": -2.63, "HSE06-D3": -3.58, "ωB97M-V": -3.29}, {"member": "β-Si₃N₄(0001) with 6.0 F and 6.0 NH per nm²", "note": "0.7 per nm²; no bond to the surface; its class is unchecked against measurements", "r²SCAN+rVV10": -0.45, "rev-vdW-DF2": -0.35, "RPBE-D3": -0.38, "HSE06-D3": -0.51, "ωB97M-V": -0.5}, {"member": "β-Si₃N₄(0001) with 6.0 NH₂ and 6.0 NH per nm²", "note": "0.7 per nm²; no bond to the surface; its class is unchecked against measurements", "r²SCAN+rVV10": -0.63, "rev-vdW-DF2": -0.51, "RPBE-D3": -0.63, "HSE06-D3": -0.74, "ωB97M-V": -0.72}, {"member": "β-Si₃N₄(0001) with 6.0 OH and 6.0 NH per nm²", "note": "0.7 per nm²; no bond to the surface; counted from a metastable form of the clean slab; its class is unchecked against measurements", "r²SCAN+rVV10": -0.47, "rev-vdW-DF2": -0.35, "RPBE-D3": -0.42, "HSE06-D3": -0.54, "ωB97M-V": -0.53}], "agreement": {"margin": 0.05, "all methods": {"on_each_member's_sign": {"agree": 4, "disagree": 0}, "on_each_pair's_order": {"agree": 5, "disagree": 0, "too_close_to_tell": 1}}, "rev-vdW-DF2 against r²SCAN+rVV10": {"on_each_member's_sign": {"agree": 4, "disagree": 0}, "on_each_pair's_order": {"agree": 5, "disagree": 0, "too_close_to_tell": 1}, "mean_difference": 0.165, "mean_absolute_difference_as_percent_of_the_mean_size": 13.8, "mean_absolute_difference_in_changes_between_members_as_percent_of_their_mean_size": 7.7}, "RPBE-D3 against r²SCAN+rVV10": {"on_each_member's_sign": {"agree": 4, "disagree": 0}, "on_each_pair's_order": {"agree": 5, "disagree": 0, "too_close_to_tell": 1}, "mean_difference": 0.183, "mean_absolute_difference_as_percent_of_the_mean_size": 15.2, "mean_absolute_difference_in_changes_between_members_as_percent_of_their_mean_size": 21.7}, "HSE06-D3 against r²SCAN+rVV10": {"on_each_member's_sign": {"agree": 4, "disagree": 0}, "on_each_pair's_order": {"agree": 5, "disagree": 0, "too_close_to_tell": 1}, "mean_difference": -0.145, "mean_absolute_difference_as_percent_of_the_mean_size": 12.1, "mean_absolute_difference_in_changes_between_members_as_percent_of_their_mean_size": 10.3}, "ωB97M-V against r²SCAN+rVV10": {"on_each_member's_sign": {"agree": 4, "disagree": 0}, "on_each_pair's_order": {"agree": 5, "disagree": 0, "too_close_to_tell": 1}, "mean_difference": -0.0625, "mean_absolute_difference_as_percent_of_the_mean_size": 5.2, "mean_absolute_difference_in_changes_between_members_as_percent_of_their_mean_size": 1.5}}}]}